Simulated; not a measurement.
{"formula": "Ac5Bi2O10Cl", "space_group": "C2/m", "property": "band gap", "method": {"name": "HSE06, without phonons or spin–orbit coupling, but for the values that name the coupling", "program": "dft", "known_error": "In our tests on 150 semiconductors to which it gave 1 to 4 eV, HSE06 missed the measured gap by 0.3 eV on average, and was up to about 1 eV too narrow in ionic ones."}, "notes": ["The change that spin–orbit coupling makes to the gap is from HSE06 made self-consistent with it.", "In our tests on 16 gaps under 4 eV, HSE06 with the coupling was 0.2 eV narrower than measured on average, and it can be 1 eV narrower in an ionic crystal.", "Coordinates of k are in the reciprocal axes of the conventional cell."], "values": {"band_gap_eV": 3.9, "gap_type": "indirect", "valence_top_at": "zone-boundary point k = (0.5, 0.5, 0)", "conduction_bottom_at": "zone-boundary point k = (1, 0, −0.5)", "least_direct_gap_eV": 4.09, "least_direct_gap_at": "zone-boundary point k = (1, 0, −0.5)", "band_gap_with_spin_orbit_eV": 3.76, "least_direct_gap_with_spin_orbit_eV": 3.95}, "structure": {"cell": {"a": 13.279, "b": 6.097, "c": 9.554, "beta": 114.47}, "sites": [["Bi", "4i", 0.2048, 0, 0.4076], ["Ac", "2a", 0, 0, 0], ["Ac", "4i", 0.2574, 0, 0.8727], ["Ac", "4i", 0.491, 0, 0.2885], ["O", "4i", 0.3638, 0, 0.4159], ["O", "8j", 0.1242, 0.2535, 0.9184], ["O", "8j", 0.133, 0.2445, 0.2432], ["Cl", "2c", 0, 0, 0.5]], "relaxed_in": "r²SCAN", "starting_structure": "a guess, made by putting other elements into another crystal's structure, and relaxing or resizing it with learned potentials"}, "ground_state": {"method": "r²SCAN", "program": "dft", "energy_above_hull_meV_per_atom": 0, "band_gap_eV": 3.21, "band_gap_with_spin_orbit_eV": 3.05, "magnetic_order": "none"}, "run_times": {"this_property": ["HSE06 single point with band energies, 2 runs (18 atoms): 22 s (12 k-points, bands at 1 k-point) and 26 s (18 k-points, bands at 4 k-points) on 32 vCPUs (Intel Xeon).", "HSE06+SOC single point with band energies (18 atoms, 12 k-points, bands at 1 k-point): 12 min on 32 vCPUs (Intel Xeon).", "Together these used 7.0 vCPU-hours."]}}